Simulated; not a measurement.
{"property": "wetting of a surface by a metal: the energies of its first pseudomorphic layers", "metal": "Pb", "substrate": "Mg(0001)", "series": ["Whole layers on Mg(0001), by the metal", "Whole layers of Pb, by the substrate"], "slab": "The slab was cut from the bulk crystal, and its lowest 2 atoms are held. Its cell has 8 atoms.", "method": "Plane-wave PAW DFT, with a dipole correction, a 15×15 k-mesh and 0.15 eV of Gaussian smearing, from which the energies are extrapolated to none. r²SCAN+rVV10 (cutoff 450 eV) chose the structures. PBEsol (420 eV), rev-vdW-DF2 (420 eV) and RPBE (420 eV) relaxed those again wherever they give a value, with no wider search. Each of these has its own lattice constant, with r²SCAN+rVV10's c/a. In the DFT code each final energy had a search for lower electronic states with collinear spins, which doesn't try every magnetic order. There is no spin–orbit, zero-point or thermal term, and no vibrations were calculated. The free atom is in each method's lowest state, which needn't be the real atom's.", "search": "Each layer has one atom in the face's smallest cell. It was relaxed from each deep hollow of the best stack so far. Each method then relaxed the best again from a shifted start with no symmetry, while the other places may be saddles. The buried layer began as the first, with its atom and the substrate's top one swapped. The face's smallest cell allows nothing with a longer period, such as a slightly denser or looser layer, a dislocation, a ripple, or an alloy or antiferromagnetic order within a layer, any of which could lie lower. The clean face is unreconstructed too, which favours wetting where the real one reconstructs.", "definitions": "A layer's energy is the best stack's with it less the best without it, for each atom, over the unstrained bulk metal. If the first is negative, a whole layer is lower than large islands on this bare surface, so the metal wets it in equilibrium. If it's positive, this pseudomorphic layer alone doesn't wet.", "known_errors": "This method missed our own mark against measurements. In r²SCAN+rVV10 the first layer's sign gave the observed growth in 29 of 35 pairs, and wrongly said 'wets' in 1 and 'does not wet' in 5, while guessing that metals alone are wetted gets 29. Most of the latter misses are cobalt's. Real growth needn't be in equilibrium, and no nitride or carbide was among those pairs. On twelve of their own faces, metals' layers, which should be zero, were within 0.04 eV of it (about 1% of their cohesive energies). The smallest cell can hold a layer that isn't stable. Growing a stack layer by layer can miss a lower one. ", "doubts": ["Some of these results are doubtful; see the notes after them."], "layers'_energies_over_the_bulk_metal_eV": {"layer 1": {"r²SCAN+rVV10": -0.03, "PBEsol": -0.06, "rev-vdW-DF2": 0.02, "RPBE": -0.05}, "layer 2": {"r²SCAN+rVV10": 0.28, "PBEsol": 0.27, "rev-vdW-DF2": 0.29, "RPBE": 0.28}, "layer 3": {"r²SCAN+rVV10": 0.13, "PBEsol": 0.14, "rev-vdW-DF2": 0.18, "RPBE": 0.21}}, "agreement_on_the_sign": {"layer 1": "too close to tell, as a value is within 0.04 eV of zero", "layer 2": "all 4 methods agree", "layer 3": "all 4 methods agree"}, "first_layer's_change_of_the_surface_energy_J_per_m2": {"r²SCAN+rVV10": -0.06, "PBEsol": -0.12, "rev-vdW-DF2": 0.04, "RPBE": -0.08}, "first_layer's_binding_against_free_atoms_eV": {"r²SCAN+rVV10": 3.13, "PBEsol": 3.41, "rev-vdW-DF2": 3.13, "RPBE": 2.55}, "first_layer_buried_under_the_substrate's_top_layer_over_lying_on_it_eV": {"r²SCAN+rVV10": 0.17, "PBEsol": 0.13, "rev-vdW-DF2": 0.11, "RPBE": 0.2}, "free_atom's_unpaired_electrons": {"r²SCAN+rVV10": 2.0, "PBEsol": 2.0, "rev-vdW-DF2": 2.0, "RPBE": 2.0}, "bulk_metal_cohesive_energy_eV": {"r²SCAN+rVV10": 3.1, "PBEsol": 3.35, "rev-vdW-DF2": 3.15, "RPBE": 2.5}, "in_r²SCAN+rVV10": {"surface_cell_ang": [[3.177, 0.0], [1.588, 2.751]], "bulk_metal": "fcc, with a = 4.953 Å", "principal_strains_of_the_layers_percent": {"against its own fcc (111)": [-9.3, -9.3]}, "clean_slab": {"work_function_eV": 3.81}, "with 1 layer": {"neighbours_beneath_from_the_first_layer_up": ["3 Mg at 3.22 Å, and straight above Mg at a depth of 5.20 Å"], "top_layer's_other_places_over_this_one_eV": {"3 Mg at 3.23 Å": 0.03}, "Hirshfeld_moments_from_the_first_layer_up_muB": [0.0], "work_function_eV": 3.88, "atoms_ang": ["Mg 0.000 0.000 2.000", "Mg 3.177 1.834 4.570", "Mg 0.000 0.000 7.142", "Mg 3.177 1.834 9.711", "Mg 0.000 0.000 12.283", "Mg 3.177 1.834 14.854", "Mg 0.000 0.000 17.421", "Mg 3.177 1.834 19.980", "Pb 4.765 2.751 22.622"]}, "with 2 layers": {"neighbours_beneath_from_the_first_layer_up": ["2 Mg at 3.22 Å and 1 Mg at 3.23 Å, and straight above Mg at a depth of 5.23 Å", "1 Pb at 3.25 Å, and straight above Pb at a depth of 3.25 Å"], "top_layer's_other_places_over_this_one_eV": {"3 Pb at 3.68 Å, and straight above Mg at a depth of 5.90 Å": 0.04}, "Hirshfeld_moments_from_the_first_layer_up_muB": [0.0, 0.0], "work_function_eV": 3.99, "atoms_ang": ["Mg 0.000 0.000 2.000", "Mg 3.177 1.834 4.570", "Mg 0.001 -0.001 7.132", "Mg 3.179 1.832 9.689", "Mg 0.003 -0.004 12.248", "Mg 3.181 1.829 14.810", "Mg 0.004 -0.008 17.374", "Mg 3.182 1.824 19.953", "Pb 4.772 2.736 22.604", "Pb 4.778 2.734 25.858"]}, "with 3 layers": {"neighbours_beneath_from_the_first_layer_up": ["3 Mg at 3.24 Å, and straight above Mg at a depth of 5.25 Å", "1 Pb at 3.25 Å, and straight above Pb at a depth of 3.25 Å", "1 Pb at 3.19 Å, and straight above Pb at a depth of 3.19 Å"], "top_layer's_other_places_over_this_one_eV": {"2 Pb at 3.42 Å": 0.02}, "Hirshfeld_moments_from_the_first_layer_up_muB": [0.0, 0.0, 0.0], "work_function_eV": 3.91, "atoms_ang": ["Mg 0.000 0.000 2.000", "Mg 3.177 1.834 4.570", "Mg 0.000 0.001 7.138", "Mg 3.177 1.836 9.703", "Mg 0.000 0.003 12.270", "Mg 3.177 1.839 14.836", "Mg 0.000 0.006 17.405", "Mg 3.177 1.842 19.978", "Pb 4.765 2.762 22.651", "Pb 4.765 2.765 25.900", "Pb 9.530 5.523 29.090"]}, "with the buried layer": {"top_atoms_ang": ["Mg 3.177 1.834 14.864", "Mg 0.000 0.000 17.425", "Pb 3.177 1.834 20.138", "Mg 6.354 3.668 22.919"]}}, "notes_on_the_results": {"doubts": ["The program questioned the state or energy of the free atom in PBEsol (fractionally_occupied_shell) and the free atom in rev-vdW-DF2 (fractionally_occupied_shell).", "With the stack of 2, a layer moved from r²SCAN+rVV10's structure by 1.9 Å in RPBE, so that energy is of another structure, which also affects any that is counted from it.", "With the stack of 3, a layer moved from r²SCAN+rVV10's structure by 1.5 Å in PBEsol, 1.5 Å in rev-vdW-DF2 and 1.6 Å in RPBE, so that energy is of another structure, which also affects any that is counted from it."]}, "run_times": ["r²SCAN+rVV10 relaxation of a bulk metal in the DFT code, 2 runs (1 to 2 atoms): 9 to 15 s each on 8 vCPUs (AMD EPYC).", "r²SCAN+rVV10 relaxation of a clean slab (8 atoms): 35 s on 16 vCPUs (AMD EPYC).", "r²SCAN+rVV10 relaxation of whole layers, with the search for lower states, in the DFT code, 14 runs (9 to 11 atoms): 48 to 532 s each on 8 vCPUs (AMD EPYC, Intel Xeon).", "r²SCAN+rVV10 relaxation of whole layers from a shifted start, with no symmetry, in the DFT code, 4 runs (9 to 11 atoms): 55 to 176 s each on 8 vCPUs (AMD EPYC).", "PBEsol relaxation of a bulk metal in the DFT code, 2 runs (1 to 2 atoms): 6 to 7 s each on 8 vCPUs (AMD EPYC).", "PBEsol relaxation of a clean slab (8 atoms): 5 s on 16 vCPUs (AMD EPYC).", "PBEsol relaxation of whole layers, with the search for lower states, in the DFT code, 5 runs (9 to 11 atoms): 39 to 101 s each on 8 vCPUs (AMD EPYC).", "PBEsol relaxation of whole layers from a shifted start, with no symmetry, in the DFT code, 4 runs (9 to 11 atoms): 40 to 114 s each on 8 vCPUs (AMD EPYC).", "rev-vdW-DF2 relaxation of a bulk metal in the DFT code, 2 runs (1 to 2 atoms): 8 to 13 s each on 8 vCPUs (AMD EPYC).", "rev-vdW-DF2 relaxation of a clean slab (8 atoms): 8 s on 16 vCPUs (AMD EPYC).", "rev-vdW-DF2 relaxation of whole layers, with the search for lower states, in the DFT code, 5 runs (9 to 11 atoms): 73 to 119 s each on 8 vCPUs (AMD EPYC).", "rev-vdW-DF2 relaxation of whole layers from a shifted start, with no symmetry, in the DFT code, 4 runs (9 to 11 atoms): 37 to 101 s each on 8 vCPUs (AMD EPYC).", "RPBE relaxation of a bulk metal in the DFT code, 2 runs (1 to 2 atoms): 7 s each on 8 vCPUs (AMD EPYC).", "RPBE relaxation of a clean slab (8 atoms): 5 s on 16 vCPUs (AMD EPYC).", "RPBE relaxation of whole layers, with the search for lower states, in the DFT code, 5 runs (9 to 11 atoms): 63 to 172 s each on 8 vCPUs (AMD EPYC).", "RPBE relaxation of whole layers from a shifted start, with no symmetry, in the DFT code, 4 runs (9 to 11 atoms): 35 to 107 s each on 8 vCPUs (AMD EPYC).", "r²SCAN+rVV10 single point of a clean slab, with the search for lower states, in the DFT code (8 atoms): 29 s on 16 vCPUs (AMD EPYC).", "r²SCAN+rVV10 states of a free atom in the DFT code (1 atoms): 122 s on 8 vCPUs (AMD EPYC).", "PBEsol single point of a clean slab, with the search for lower states, in the DFT code (8 atoms): 26 s on 16 vCPUs (AMD EPYC).", "PBEsol states of a free atom in the DFT code (1 atoms): 67 s on 8 vCPUs (AMD EPYC).", "rev-vdW-DF2 single point of a clean slab, with the search for lower states, in the DFT code (8 atoms): 26 s on 16 vCPUs (AMD EPYC).", "rev-vdW-DF2 states of a free atom in the DFT code (1 atoms): 44 s on 8 vCPUs (AMD EPYC).", "RPBE single point of a clean slab, with the search for lower states, in the DFT code (8 atoms): 23 s on 16 vCPUs (AMD EPYC).", "RPBE states of a free atom in the DFT code (1 atoms): 34 s on 8 vCPUs (AMD EPYC)."]}